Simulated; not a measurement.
{"series": "Adsorption of TaCl5 on bixbyite Y₂O₃(111)", "what_changes": "how the surface is ended", "about": "These values are gathered from the members' own records, and the series may have further members that aren't given here. A pair of members is compared in the methods that have both. The methods disagree on it if two put it in opposite orders, each by more than any stated margin, and it's otherwise too close to tell if one is within that margin. Signs are counted likewise. A percentage is null where the mean size is within the margin. Agreement between methods doesn't show that they're right.", "quantities": [{"quantity": "adsorption energy, in eV", "methods_and_checks": ["Plane-wave PAW DFT, with one adsorbate in a periodic slab's cell. A learned potential proposed the poses, r²SCAN+rVV10 relaxed the best, and the other functionals took its lowest structure, which they relaxed again on metals and left as it was elsewhere, so another form may be lower in them. Each value is for the lowest structure found in which the adsorbate stays whole, counted from the clean slab and the free adsorbate, and is negative for binding. A member that reacted in every start, or in effect in its lowest structure, is missing. Reactions weren't searched for and no barrier was calculated, so a member with no remark on a lower product may be only metastable too. Members can also differ in their cell, as each one's coverage shows, and unlike surfaces in their slab's thickness and in how fully they're ended."], "members": [{"member": "bare bixbyite Y₂O₃(111)", "note": "0.5 per nm²; Ta bonded to the surface's O at 1.88 Å; its class is unchecked against measurements", "r²SCAN+rVV10": -4.15, "rev-vdW-DF2": -3.67, "RPBE-D3": -3.52, "HSE06-D3": -4.47, "ωB97M-V": -4.35}, {"member": "fluorinated bixbyite Y₂O₃(111), with 3.1 bridging F per nm²", "note": "0.5 per nm²; Ta bonded to the surface's O at 1.91 Å; its class is unchecked against measurements", "r²SCAN+rVV10": -3.24, "rev-vdW-DF2": -2.74, "RPBE-D3": -2.5, "HSE06-D3": -3.51, "ωB97M-V": -3.4}, {"member": "hydroxylated bixbyite Y₂O₃(111), with 3.1 bridging OH per nm²", "note": "0.5 per nm²; Ta bonded to the surface's O at 1.83 Å, with 1 O–H bond of the slab opened; the search also met a lower product of a reaction, at -4.62 eV in r²SCAN+rVV10; its class is unchecked against measurements", "r²SCAN+rVV10": -4.16, "rev-vdW-DF2": -3.63, "RPBE-D3": -3.51, "HSE06-D3": -4.52, "ωB97M-V": -4.34}], "agreement": {"margin": 0.05, "all methods": {"on_each_member's_sign": {"agree": 3, "disagree": 0}, "on_each_pair's_order": {"agree": 2, "disagree": 0, "too_close_to_tell": 1}}, "rev-vdW-DF2 against r²SCAN+rVV10": {"on_each_member's_sign": {"agree": 3, "disagree": 0}, "on_each_pair's_order": {"agree": 2, "disagree": 0, "too_close_to_tell": 1}, "mean_difference": 0.503, "mean_absolute_difference_as_percent_of_the_mean_size": 13.1, "mean_absolute_difference_in_changes_between_members_as_percent_of_their_mean_size": 5.4}, "RPBE-D3 against r²SCAN+rVV10": {"on_each_member's_sign": {"agree": 3, "disagree": 0}, "on_each_pair's_order": {"agree": 2, "disagree": 0, "too_close_to_tell": 1}, "mean_difference": 0.673, "mean_absolute_difference_as_percent_of_the_mean_size": 17.5, "mean_absolute_difference_in_changes_between_members_as_percent_of_their_mean_size": 12.0}, "HSE06-D3 against r²SCAN+rVV10": {"on_each_member's_sign": {"agree": 3, "disagree": 0}, "on_each_pair's_order": {"agree": 2, "disagree": 0, "too_close_to_tell": 1}, "mean_difference": -0.317, "mean_absolute_difference_as_percent_of_the_mean_size": 8.2, "mean_absolute_difference_in_changes_between_members_as_percent_of_their_mean_size": 9.8}, "ωB97M-V against r²SCAN+rVV10": {"on_each_member's_sign": {"agree": 3, "disagree": 0}, "on_each_pair's_order": {"agree": 2, "disagree": 0, "too_close_to_tell": 1}, "mean_difference": -0.18, "mean_absolute_difference_as_percent_of_the_mean_size": 4.7, "mean_absolute_difference_in_changes_between_members_as_percent_of_their_mean_size": 4.3}}}]}